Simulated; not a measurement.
{"formula": "K3RuO5", "space_group": "P3_121", "property": "Bader charges", "method": {"name": "r²SCAN, with Bader's analysis of the density", "program": "our DFT code", "known_error": "In our tests on over 100 crystals, our DFT code's and VASP's mean charges of an element differed by 0.01 e in the median, and by about 0.3 e at most, in perchlorates, where our DFT code's match a calculation with all the electrons."}, "notes": ["Sites are numbered by element in the order of the structure's list, and are given only where an element's atoms differ by 0.05 e or more.", "A Bader charge is not an oxidation state: in a salt it's usually smaller, and in an alloy it also counts how the atoms share the space.", "Our own script averages the atoms' charges, and gives any maximum of the density on a bond between two like atoms of a non-metal or metalloid to those atoms.", "The remaining notes are on the crystal's structure and ground state.", "r²SCAN can choose the wrong magnetic order, or give one to a crystal that really has none."], "caution": "The crystal's structure or ground state is in some doubt; see the notes after the results.", "values": {"mean_charges_e": {"K": 0.86, "Ru": 2.29, "O": -0.98}, "charges_of_unlike_sites_e": {"O1": -0.93, "O2": -0.97, "O3": -1.0}, "mean_basin_volumes_Å3": {"K": 19.4, "Ru": 10.7, "O": 16.9}}, "structure": {"cell": {"a": 6.061, "c": 14.481}, "sites": [["K", "3a", 0.2798, 0, "1/3"], ["K", "6c", 0.0883, 0.3711, 0.9171], ["Ru", "3b", 0.3848, 0, "5/6"], ["O", "3b", 0.6745, 0, "5/6"], ["O", "6c", 0.1581, 0.8449, 0.9248], ["O", "6c", 0.2085, 0.6999, 0.7665]], "relaxed_in": "r²SCAN", "starting_structure": "a guess, made by putting other elements into another crystal's structure, and relaxing or resizing it with learned potentials"}, "ground_state": {"method": "r²SCAN", "program": "our DFT code", "energy_above_hull_meV_per_atom": 7, "magnetic_order": "ferrimagnetic", "kind_of_order_is_decided_in_this_method": false}, "notes_on_the_results": {"notes": ["The remaining notes are on the crystal's structure and ground state.", "The magnetic order is undecided, since the lowest states are too close to rank with confidence.", "Without a U, the gap in r²SCAN of a compound with moments on an open d shell can be several times too narrow.", "The ground state leaves out spin–orbit coupling, which is strong on Ru, and can change or remove the moments, and with them the order and any gap."]}, "run_times": {"this_property": ["Our DFT code, r²SCAN single point with Bader charges (27 atoms, 144 k-points, spin-polarised): 92 s on 16 vCPUs (AMD EPYC)."]}}